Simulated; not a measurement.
{"film": "amorphous In₂O₃ (in cells of 150 atoms)", "defect": "an oxygen vacancy", "series": "Oxygen vacancies in amorphous In₂O₃ (in cells of 150 atoms), from site to site", "method": "Plane-wave PAW DFT in our DFT code, at the one k-point (¼, ¼, ¼) and at the film's own fixed lattice. r²SCAN found the structures, with the middle of a smooth cutoff at 330 eV in the searches and then at 540 eV. HSE06, DD-PBE0 and HISS are single points at those structures, at 510 eV. DD-PBE0 has 1/ε∞ = 0.238 of exact exchange, by the film's calculated ε∞, and HISS is a double range-separated hybrid. An even number of electrons was relaxed without spin, and then tested for a lower magnetic state in r²SCAN, but in the hybrids only at saddles with a narrow gap. \"HSE06, relaxed\" is no single point, but has each structure converged again in HSE06. At each charge DFT relaxed starting structures about the site, and for a full shell that stayed there a learned potential proposed more. The lowest form at the site was taken, which needn't be the lowest in the cell. Where hops were searched, it then settled, step by step, into any lower minimum that it reaches with its electrons kept, either over less than 0.2 eV or, if that minimum is no hop away, by a way no higher than its lowest hop. Values are for the settled form unless they say otherwise. A vacancy lies at that O site of the perfect film which is left over when all O are matched to those by the least movement, so it can move while trapped electrons stay on some of the same metals. An ionised one often settles at another site, and its main level then includes that move. Annealing, which wasn't done, would let an ionised one find lower sites and the glass close up further about it, and so raise its levels. Where no other start held two electrons, some moved metals or an O by 1 to 3 Å to make room for them, and how fast such a form arises is unknown. A hop moves an O or H by over 1.5 Å to another site, or changes what an H is bonded to. It keeps any trapped electrons at every minimum and saddle on its way, and in r²SCAN has a barrier back of at least 0.15 eV. Its barrier is r²SCAN's highest saddle over the start, with no zero-point energy or correction for images. Where it has several, those within 0.1 eV of that one were tested too, and some lower ones, as where its prefactor is large. Its rate adds the waiting time over any of them that lengthens the wait by a quarter or more in some method. An untested one may still be the slowest. A rate is along that one way, and counts no time in any minimum but the start. A hop's end may fall further. A single hop may be undone, so these aren't the activation energies of diffusion. Climbing-image nudged elastic bands (NEBs) ran towards the likeliest neighbouring minima. A saddle was sought at each hump, and any that converged was relaxed down both sides, until saddles, or NEBs with no hump, joined the two ends, or a few rounds had run. The lowest hops found are given, with each sort of end in turn. Rates are from harmonic transition-state theory with quantum modes and no thermal expansion, times Skodje and Truhlar's tunnelling factor for a parabolic barrier. A prefactor is one saddle's rate divided by exp(−barrier/kT), so it includes the zero-point energy, which the barrier leaves out. Every method's rate has r²SCAN's prefactor, in which any other mode within 15 cm⁻¹ of zero counts as 15. The modes are the whole cell's, at the lower cutoff. Structures and charges are r²SCAN's. A metal counts as bonded to O and to H within 2.65 and 2.45 Å for In. A bond to O is broken or made if it passes that by 0.15 Å on both sides. Coordinates are in Å from the O, the vacant site, the H or the middle of two H.", "film's_making": "The film is modelled by 6 cubic and periodic cells of 150 atoms, with no surface and no hydrogen of their own. They're fully oxidised (In at +3), so no cation dopes them, and they have no carriers. A learned potential cooled each from a melt, at 30 K/ps from 1,900 to 700 K, at no pressure. 6 more of this film's cells were dropped for beginning to crystallise. r²SCAN relaxed the cells to zero pressure, though a cube keeps a shear stress, mostly of 1 to 2 GPa, and aged them: it put a vacancy (neutral, and +2) or a proton at each O, or a hydride beside each metal atom, relaxed, undid that and relaxed again, and kept forms that were over 0.04 eV lower with no O–O or metal–metal bond. A wider search can still find lower ones. A sputtered or ALD film isn't made so, and its structure may differ.", "known_errors": "A random sample of defects was repeated, across some tens of amorphous oxides of In or Sn with various other cations. At the same structures, 55 r²SCAN barriers differed in VASP by 0.04 eV (root mean square; 5% of their mean). Against the RPA at the same structures, 227 barriers differed by 14% of their mean in r²SCAN, 8% in HSE06, 7% in DD-PBE0 and 18% in HISS (root mean squares). On average r²SCAN's were 7% lower, and HISS's 7% higher. The following tests are of the same methods in amorphous In–Ga–Zn oxides, and not in this film. At 34 sites r²SCAN's search was repeated with twice the effort and another seed. Of their 50 lowest barriers, 37 stayed within 0.05 eV. The rest moved by a median of 24%, and three several-fold, mostly as the defect began in another form. At the full cutoff and with opposite finite differences, 12 hops' r²SCAN prefactors moved by 0.08 of a decade (root mean square; 20%), but the harmonic approximation itself wasn't tested. Converged again in cells eight times as large, in r²SCAN at the lower cutoff, 61 barriers moved by 0.10 eV (root mean square; 12% of their mean), and most where the defect rearranges the film widely. Nine more had saddles whose filled level lay over r²SCAN's conduction edge or within 0.3 eV of it, and at least four of those ionised. Even with their electrons kept at the defect, the nine fell by 25% on average (17% in HSE06 at those structures), and two by over 75%. ", "lab_check": "Nothing that this method gives for defects in this film has been checked against measurements. Against six measured amorphous oxides with Sn or Mg, HSE06's gaps were on average 31% too narrow, and HISS's and DD-PBE0's 12 and 15% off (root mean squares). What follows is of the same method in oxides of In, Ga and Zn alone. We found no measured barrier or rate that is known to be this defect's, so these values are unchecked. Models of films' anneals and transistors' drift that were built on like calculations have missed their tests against measurements.", "cell": {"atoms": "In60 O90", "side_Å": 12.55, "film's_density_g/cm³": 7.01}, "site": "cell 6, site 109 (In4), an O that was chosen at random, apart from its cell's others", "charges": [{"charge": "+2", "start": {"vacant_O_site_in_the_perfect_film,_which_isn't_the_chosen_one": {"its_metals_(and_how_many_O_each_has)": "In at 2.11 Å (5 O), In at 2.15 Å (6 O), In at 2.19 Å (6 O)", "Bader_charge_e": -1.29, "electron's_potential_energy_over_the_mean_at_O_eV": 0.6}}, "search": "19 relaxations at neighbouring places, 31 NEBs and 26 saddles", "hops": [{"hop": "the vacancy moves", "saddles_on_the_way": 2, "at_the_highest": "a rearrangement on the way", "film's_change": {"furthest_move": "O by 2.39 Å", "move_over_0.5_Å": "3 O", "bonds_broken": "5 In–O", "bonds_made": "5 In–O"}, "saddle": {"its_unstable_mode_moves_most": "O", "moving_O's_metals": "In at 1.99 Å (5 O), In at 2.06 Å (6 O), In at 2.62 Å (7 O)", "atoms_within_3.5_Å_of_the_moving_O_xyz": "O 0.00 0.00 0.00; In 1.37 -0.32 -1.40; In 0.49 0.40 1.96; In -0.67 -2.36 0.92; O -1.50 -0.68 2.15; O -1.02 -2.21 -1.31; In 0.50 2.83 0.18; O -1.00 2.11 1.75; O 1.05 -1.85 2.06; O 2.13 1.69 1.19; In -2.69 0.75 1.08; O -2.78 0.45 -1.06; In -1.60 -0.48 -2.56; O 1.36 2.29 -1.57; O 0.46 -0.03 -3.27", "imaginary_wavenumber_cm⁻¹": 116}, "end": {"metals_about_the_emptied_site": "In4"}, "end_over_the_start_eV": {"r²SCAN": -0.65, "HSE06": -0.65, "DD-PBE0": -0.65, "HISS": -0.74, "HSE06, relaxed": -0.63}, "barrier_eV": {"r²SCAN": 0.27, "HSE06": 0.25, "DD-PBE0": 0.26, "HISS": 0.21, "HSE06, relaxed": 0.28}, "barrier's_range_across_methods": {"eV": 0.07, "percent_of_their_mean": 28}, "zero-point_change_eV": 0.0, "other_saddles_that_slow_it": [{"over_r²SCAN's_highest_eV": {"r²SCAN": -0.01, "HSE06": -0.05, "DD-PBE0": -0.04, "HISS": -0.07}, "imaginary_wavenumber_cm⁻¹": 65, "zero-point_change_eV": 0.01, "prefactor_THz": {"100 °C": 0.45, "250 °C": 0.47, "400 °C": 0.48}}], "rates": {"100 °C": {"prefactor_THz": 1.4, "log10_of_the_rate_per_second": {"r²SCAN": 8.0, "HSE06": 8.5, "DD-PBE0": 8.4, "HISS": 9.1, "HSE06, relaxed": 8.1}, "range_in_decades": 1.1}, "250 °C": {"prefactor_THz": 1.4, "log10_of_the_rate_per_second": {"r²SCAN": 9.0, "HSE06": 9.4, "DD-PBE0": 9.3, "HISS": 9.9, "HSE06, relaxed": 9.1}, "range_in_decades": 0.9}, "400 °C": {"prefactor_THz": 1.4, "log10_of_the_rate_per_second": {"r²SCAN": 9.6, "HSE06": 9.9, "DD-PBE0": 9.8, "HISS": 10.3, "HSE06, relaxed": 9.7}, "range_in_decades": 0.7}}, "notes": ["Its rates count the other saddle given too, while the barrier and the prefactor beside them are those of r²SCAN's highest alone. A height over it is from single points at both saddles, as the search left them, with spin tested only at a narrow gap. Relaxed HSE06 takes HSE06's."]}, {"hop": "the vacancy moves", "saddles_on_the_way": 1, "film's_change": {"furthest_move": "O by 1.95 Å", "move_over_0.5_Å": "6 O", "bonds_broken": "3 In–O", "bonds_made": "4 In–O"}, "saddle": {"its_unstable_mode_moves_most": "O", "moving_O's_metals": "In at 2.04 Å (6 O), In at 2.10 Å (6 O), In at 2.14 Å (5 O)", "atoms_within_3.5_Å_of_the_moving_O_xyz": "O 0.00 0.00 0.00; In 1.18 -0.74 1.50; In 1.07 1.72 -0.56; In -1.94 -0.82 0.36; O -0.87 2.31 -1.11; O -0.75 -2.07 1.64; O 2.79 0.38 0.62; O -2.22 -1.05 -1.74; O -2.93 1.05 0.19; O 1.91 -2.47 0.34; O 2.04 1.28 -2.23; O 0.68 1.10 3.07; In 1.91 -2.13 -1.71; In -2.22 1.11 -2.25", "imaginary_wavenumber_cm⁻¹": 54}, "end": {"metals_about_the_emptied_site": "In4"}, "end_over_the_start_eV": {"r²SCAN": 0.11, "HSE06": 0.05, "DD-PBE0": 0.05, "HISS": -0.03, "HSE06, relaxed": 0.05}, "barrier_eV": {"r²SCAN": 0.27, "HSE06": 0.17, "DD-PBE0": 0.18, "HISS": 0.07}, "barrier's_range_across_methods": {"eV": 0.2, "percent_of_their_mean": 115}, "zero-point_change_eV": 0.03, "rates": {"100 °C": {"prefactor_THz": 0.43, "log10_of_the_rate_per_second": {"r²SCAN": 8.0, "HSE06": 9.3, "DD-PBE0": 9.2, "HISS": 10.7}, "range_in_decades": 2.7}, "250 °C": {"prefactor_THz": 0.52, "log10_of_the_rate_per_second": {"r²SCAN": 9.1, "HSE06": 10.0, "DD-PBE0": 10.0}, "range_in_decades": 1.0}, "400 °C": {"prefactor_THz": 0.55, "log10_of_the_rate_per_second": {"r²SCAN": 9.7, "HSE06": 10.4, "DD-PBE0": 10.4}, "range_in_decades": 0.7}}, "notes": ["At the saddle, a run in relaxed HSE06 failed.", "No rate is given where the highest saddle counted, with its zero-point energy, is under 2kT, or where it would pass kT/h, as the theory then fails."]}, {"hop": "the vacancy moves", "saddles_on_the_way": 1, "film's_change": {"furthest_move": "O by 2.85 Å", "move_over_0.5_Å": "4 O", "bonds_broken": "6 In–O", "bonds_made": "6 In–O"}, "saddle": {"its_unstable_mode_moves_most": "O", "moving_O's_metals": "In at 2.07 Å (6 O), In at 2.07 Å (6 O), In at 2.39 Å (6 O), In at 2.46 Å (7 O)", "atoms_within_3.5_Å_of_the_moving_O_xyz": "O 0.00 0.00 0.00; In 1.58 0.19 1.32; In -1.92 -0.62 -0.48; In -0.42 2.27 -0.63; In 1.30 -0.70 -1.96; O -0.77 -1.44 -2.07; O 0.72 2.30 1.09; O 2.65 0.45 -0.43; O 0.00 -0.85 2.68; O 0.96 1.52 -2.18; O -2.12 1.34 -1.30; In -1.10 1.05 2.44; O -2.61 -0.32 1.71; O -1.79 -2.71 0.19", "imaginary_wavenumber_cm⁻¹": 89}, "end": {"metals_about_the_emptied_site": "In4"}, "end_over_the_start_eV": {"r²SCAN": 0.31, "HSE06": 0.37, "DD-PBE0": 0.37, "HISS": 0.41, "HSE06, relaxed": 0.39}, "barrier_eV": {"r²SCAN": 1.06, "HSE06": 1.16, "DD-PBE0": 1.15, "HISS": 1.26, "HSE06, relaxed": 1.17}, "barrier's_range_across_methods": {"eV": 0.2, "percent_of_their_mean": 17}, "zero-point_change_eV": -0.04, "rates": {"100 °C": {"prefactor_THz": 5.0, "log10_of_the_rate_per_second": {"r²SCAN": -1.6, "HSE06": -2.9, "DD-PBE0": -2.8, "HISS": -4.3, "HSE06, relaxed": -3.1}, "range_in_decades": 2.7}, "250 °C": {"prefactor_THz": 4.6, "log10_of_the_rate_per_second": {"r²SCAN": 2.5, "HSE06": 1.5, "DD-PBE0": 1.6, "HISS": 0.6, "HSE06, relaxed": 1.4}, "range_in_decades": 1.9}, "400 °C": {"prefactor_THz": 4.4, "log10_of_the_rate_per_second": {"r²SCAN": 4.7, "HSE06": 4.0, "DD-PBE0": 4.0, "HISS": 3.2, "HSE06, relaxed": 3.9}, "range_in_decades": 1.5}}}]}], "note_on_the_runs": "A run of rough relaxations has up to four, with the time of all and the steps of the longest.", "run_times": ["rough r²SCAN relaxations of a search, in our DFT code, 7 runs (149 atoms): 84 to 1,280 s each on 4 vCPUs (AMD EPYC, Intel Xeon).", "rough r²SCAN bands, with their saddles and descents, in our DFT code, 31 runs (149 atoms): 224 to 2,733 s each on 4 vCPUs (AMD EPYC, Intel Xeon).", "r²SCAN saddle search and single point, in our DFT code, 3 runs (149 atoms): 127 to 267 s each on 8 vCPUs (AMD EPYC, Intel Xeon).", "single points in HSE06, DD-PBE0, HISS, with the search for lower states, in our DFT code, 6 runs (149 atoms): 542 to 749 s each on 16 vCPUs (AMD EPYC, Intel Xeon).", "r²SCAN relaxation and single point, in our DFT code, 3 runs (149 atoms): 106 to 223 s each on 8 vCPUs (AMD EPYC, Intel Xeon).", "HSE06 relaxation and single point, in our DFT code, 3 runs (149 atoms): 413 to 426 s each on 16 vCPUs (AMD EPYC).", "the whole cell's rough r²SCAN force constants, by finite differences, in our DFT code, 5 runs (149 atoms): 131 to 156 s each on one H100.", "HSE06 saddle search and single point, in our DFT code, 2 runs (149 atoms): 658 to 760 s each on 16 vCPUs (AMD EPYC).", "single points in r²SCAN, HSE06, DD-PBE0, HISS, with the search for lower states, in our DFT code, 2 runs (149 atoms): 38 to 53 s each on one H100."]}